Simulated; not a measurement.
{"material": "P2₁/c HfO₂(10-1) on P6₃/mmc BN(0001)", "family": "junctions of semiconductors and insulators", "design": {"substrate": "BN", "film": "HfO2", "fit": 1}, "method": "One abrupt interface between two stoichiometric slabs in vacuum, at 0 K, with the film strained to the substrate. Indices are on the axes of each space group's standard setting. Each crystal was relaxed beforehand in r²SCAN+rVV10 in VASP. The learned potential PET-MAD ranked its faces and endings, and with D3 chose the arrangement, and but for magnetic metals and some other magnets set the film's thinning and inner displacements and each slab's far face, which DFT holds as they are. r²SCAN+rVV10 in our DFT code (PAW, 480 eV, dipole correction) relaxed up to 6 Å on each side of the interface, and the same atoms of each slab alone, for up to three pairs of endings. The values are those of the pair with the highest work of separation less the cost of its two cuts, which is the potential's less what the bare slabs gain in DFT. Band edges are those of the unstrained bulk crystals in HSE06, plus any spin–orbit shift from r²SCAN in VASP, lined up by the atoms' potentials in each slab's middle, and followed to the interface along any field there.", "check_against_measurements": {"summary": "The valence offsets were compared with published measurements on 103 pairs, whatever face was measured, and the conduction offsets on 40, many of them derived from measured gaps. They were 0.91 and 0.93 eV off (root mean square). Half of the valence offsets were within 0.38 eV, but 19 missed by over 1 eV, and the worst by 3.9 eV. Sorted afterwards, those with a face that is said to be made neutral by a partly filled plane, or with a warning of a field, did no better than predicting no change, and those with a gap of over 6 eV were about 1.2 eV off. The work and the dipole are unchecked. About a fifth of the library was added after this comparison: most of its magnets, ordered alloys and semimetals, every crystal of over 24 atoms, and those with Pr, Nd or a noble gas.", "properties": {"valence offset": {"bar": "missed, with a mean error in a change of 0.92 eV, against a bar of 0.35 and 1.76 for predicting no change", "least_change_taken_as_resolved": "0.95 eV"}, "conduction offset": {"bar": "missed, with a mean error in a change of 0.70 eV, against a bar of 0.35 and 1.42 for predicting no change", "least_change_taken_as_resolved": "0.95 eV"}}}, "warnings": ["Nothing tests how far the two crystals would react in time, or whether this interface could be grown. Other faces, endings or oxygen contents can give very different values."], "caution": "Some of these results are doubtful; see the notes after them.", "substrate": {"formula": "BN", "space_group": "P6_3/mmc", "lattice_lengths_A": [2.502, 2.502, 6.471], "face": "(0001)", "cells_in_the_ending": 1, "outer_planes_before_relaxing": "BN, BN at 3.2 Å", "on_the_relaxed_bare_face": "each element's outermost atom lies at a depth of 0.0 Å for B and 0.0 Å for N", "hse06_gap_eV": 5.52, "r2scan_rvv10_gap_without_spin_orbit_coupling_eV": 4.72, "spin_orbit_coupling_included": false, "bare_ionisation_energy_eV": 6.58, "bare_electron_affinity_eV": 1.07}, "film": {"formula": "HfO2", "space_group": "P2_1/c", "lattice_lengths_A": [5.093, 5.17, 5.267], "face": "(10-1)", "cells_in_the_ending": 1, "outer_planes_before_relaxing": "O, HfO at 0.7 Å, HfO at 1.1 Å, O₂ at 1.9 Å (the cut goes through a plane of O₂, and leaves it partly filled, with O)", "on_the_relaxed_bare_face": "each element's outermost atom lies at a depth of 0.0 Å for O and 0.9 Å for Hf", "note": "The lattice lengths are the unstrained crystal's, and the bare levels the strained film's.", "hse06_gap_eV": 5.67, "r2scan_rvv10_gap_without_spin_orbit_coupling_eV": 4.57, "spin_orbit_coupling_included": true, "bare_ionisation_energy_eV": 7.56, "bare_electron_affinity_eV": 1.89}, "fit": "2 cells of HfO₂(10-1) on 12 of BN(0001), with [010] along [11-20], in 65.1 Å² and 264 atoms; the film is strained by −3.0% and −3.2% in the plane and +3.9% along its normal", "values": {"valence_offset_eV": -1.07, "conduction_offset_eV": -0.92, "work_of_separation_J_per_m2": 0.45, "shortest_distance_across_A": 1.54, "interface_dipole_eV": -0.09, "alignment": "staggered (type II), with the lower conduction edge in HfO₂ and the higher valence edge in BN"}, "standard_errors": {}, "definitions": {"valence_offset_eV": "The film's valence edge less the substrate's.", "conduction_offset_eV": "The film's conduction edge less the substrate's.", "work_of_separation_J_per_m2": "The energy to part the interface into two relaxed slabs, with the film still strained.", "shortest_distance_across_A": "The shortest distance between an atom of the substrate and one of the film.", "interface_dipole_eV": "How far joining raises the film's levels against the substrate's, from where a common vacuum level puts them."}, "search": ["the learned potential PET-MAD, with D3's dispersion, relaxed 32 placings, and has a work of separation of 0.43 J/m² for this one", "BN ends, before relaxing and in one cell of its face, in BN, BN at 3.2 Å", "HfO₂ ends, before relaxing and in one cell of its face, in O, HfO at 0.7 Å, HfO at 1.1 Å, O₂ at 1.9 Å (the cut goes through a plane of O₂, and leaves it partly filled, with O)"], "other_endings": [], "bonding": "shortest distance across 1.54 Å (O–B, the film's atom first); contacts within 1.17 times their covalent radii and 0.7 Å of both atoms' shortest: O–B 1.5 per nm² at 1.54 Å, Hf–N 1.5 per nm² at 2.44 Å, Hf–B 1.5 per nm² at 2.95 Å", "structure": {"cell_A": [[-5.005, 0.0, 0.0], [0.0, -13.002, 0.0], [0.0, 0.0, 53.76]], "symbols": "B N B N B N B N B N B N B N B N B N B N B N B N B N B N B N B N B N B N B N B N B N B N B N B N B N B N B N B N B N B N B N B N B N B N B N B N B N B N B N B N B N B N B N B N B N B N B N B N B N B N B N B N B N B N B N B N B N B N B N B N B N B N B N B N B N B N B N B N B N B N B N B N O Hf O O Hf O O Hf O O Hf O O Hf O O Hf O O Hf O O Hf O O Hf O O Hf O O Hf O O Hf O O Hf O O Hf O O Hf O O Hf O O Hf O O Hf O O Hf O O Hf O O Hf O O Hf O O Hf O O Hf O O Hf O O Hf O O Hf O O Hf O O Hf O O Hf O O Hf O O Hf O O Hf O O Hf O O Hf O O Hf O O Hf O O Hf O O Hf O O Hf O", "substrate_atoms": 144, "positions_from_the_learned_potential_A": [[-3.74, -9.39, 7.18], [-2.49, -10.11, 7.18], [-2.51, -10.12, 10.5], [-3.76, -9.4, 10.5], [-3.75, -9.39, 13.87], [-2.5, -10.11, 13.87], [-2.5, -10.11, 17.11], [-3.75, -9.39, 17.11], [-3.77, -9.4, 20.42], [-2.52, -10.12, 20.43], [-2.56, -10.13, 23.68], [-3.81, -9.39, 23.64], [-1.23, -9.39, 7.18], [-4.99, -10.11, 7.18], [-0.01, -10.12, 10.5], [-1.26, -9.4, 10.5], [-1.25, -9.39, 13.87], [-0.0, -10.11, 13.87], [-0.0, -10.11, 17.11], [-1.25, -9.39, 17.11], [-1.27, -9.39, 20.42], [-0.01, -10.12, 20.43], [-0.05, -10.13, 23.67], [-1.3, -9.39, 23.7], [-2.49, -7.22, 7.18], [-1.23, -7.95, 7.18], [-1.26, -7.96, 10.5], [-2.51, -7.23, 10.5], [-2.5, -7.22, 13.87], [-1.25, -7.95, 13.87], [-1.25, -7.95, 17.11], [-2.5, -7.22, 17.11], [-2.52, -7.23, 20.42], [-1.26, -7.95, 20.41], [-1.3, -7.93, 23.6], [-2.55, -7.22, 23.63], [-3.74, -5.06, 7.18], [-2.49, -5.78, 7.18], [-2.51, -5.79, 10.5], [-3.76, -5.07, 10.5], [-3.75, -5.06, 13.87], [-2.5, -5.78, 13.87], [-2.5, -5.78, 17.11], [-3.75, -5.06, 17.11], [-3.77, -5.06, 20.46], [-2.52, -5.78, 20.44], [-2.56, -5.78, 23.74], [-3.81, -5.05, 23.82], [-4.99, -7.22, 7.18], [-3.74, -7.95, 7.18], [-3.76, -7.96, 10.5], [-0.01, -7.23, 10.5], [-0.0, -7.22, 13.87], [-3.75, -7.95, 13.87], [-3.75, -7.95, 17.11], [-0.0, -7.22, 17.11], [-0.01, -7.23, 20.42], [-3.77, -7.95, 20.41], [-3.81, -7.94, 23.61], [-0.05, -7.21, 23.51], [-1.23, -5.06, 7.18], [-4.99, -5.78, 7.18], [-0.01, -5.79, 10.5], [-1.26, -5.07, 10.5], [-1.25, -5.06, 13.87], [-0.0, -5.78, 13.87], [-0.0, -5.78, 17.11], [-1.25, -5.06, 17.11], [-1.26, -5.06, 20.46], [-0.01, -5.78, 20.43], [-0.05, -5.78, 23.71], [-1.3, -5.06, 23.83], [-2.49, -2.89, 7.18], [-1.23, -3.61, 7.18], [-1.26, -3.62, 10.5], [-2.51, -2.9, 10.5], [-2.5, -2.89, 13.87], [-1.25, -3.61, 13.87], [-1.25, -3.61, 17.11], [-2.5, -2.89, 17.11], [-2.51, -2.89, 20.51], [-1.26, -3.62, 20.5], [-1.31, -3.63, 24.1], [-2.55, -2.9, 24.13], [-3.74, -0.72, 7.18], [-2.49, -1.44, 7.18], [-2.51, -1.45, 10.5], [-3.76, -0.73, 10.5], [-3.75, -0.72, 13.87], [-2.5, -1.44, 13.87], [-2.5, -1.44, 17.11], [-3.75, -0.72, 17.11], [-3.77, -0.73, 20.51], [-2.51, -1.45, 20.51], [-2.55, -1.42, 24.03], [-3.79, -0.73, 23.89], [-4.99, -2.89, 7.18], [-3.74, -3.61, 7.18], [-3.76, -3.62, 10.5], [-0.01, -2.9, 10.5], [-5.0, -2.89, 13.87], [-3.75, -3.61, 13.87], [-3.75, -3.61, 17.11], [-5.0, -2.89, 17.11], [-0.01, -2.89, 20.51], [-3.77, -3.62, 20.5], [-3.8, -3.64, 24.11], [-0.05, -2.95, 24.45], [-1.23, -0.72, 7.18], [-4.99, -1.44, 7.18], [-0.01, -1.45, 10.5], [-1.26, -0.73, 10.5], [-1.25, -0.72, 13.87], [-0.0, -1.44, 13.87], [-0.0, -1.44, 17.11], [-1.25, -0.72, 17.11], [-1.26, -0.73, 20.51], [-0.01, -1.45, 20.51], [-0.01, -1.35, 24.52], [-1.3, -0.71, 24.04], [-2.49, -11.56, 7.18], [-1.23, -12.28, 7.18], [-1.26, -12.29, 10.5], [-2.51, -11.57, 10.5], [-2.5, -11.56, 13.87], [-1.25, -12.28, 13.87], [-1.25, -12.28, 17.11], [-2.5, -11.56, 17.11], [-2.51, -11.56, 20.46], [-1.26, -12.28, 20.47], [-1.31, -12.29, 23.83], [-2.55, -11.56, 23.71], [-4.99, -11.56, 7.18], [-3.74, -12.28, 7.18], [-3.76, -12.29, 10.5], [-0.01, -11.57, 10.5], [-5.0, -11.56, 13.87], [-3.75, -12.28, 13.87], [-3.75, -12.28, 17.11], [-5.0, -11.56, 17.11], [-0.01, -11.56, 20.46], [-3.77, -12.28, 20.47], [-3.79, -12.3, 23.78], [-0.05, -11.56, 23.76], [-2.36, -10.18, 46.58], [-2.77, -1.95, 45.66], [-1.7, -0.1, 45.69], [-4.15, -0.36, 45.48], [-3.02, -11.59, 45.29], [-4.1, -9.77, 44.87], [-1.48, -2.17, 44.22], [-0.58, -0.27, 43.93], [-1.66, -11.36, 43.73], [-4.17, -11.79, 43.34], [-0.19, -9.91, 43.17], [-4.39, -1.55, 42.78], [-1.91, -0.44, 42.29], [-2.68, -11.62, 41.75], [-1.66, -9.71, 41.59], [-4.14, -10.12, 41.31], [-3.1, -1.71, 41.19], [-3.8, -12.86, 40.59], [-1.3, -11.8, 40.25], [-0.61, -9.93, 39.69], [-1.63, -1.5, 39.54], [-4.16, -1.96, 39.25], [-0.17, -0.04, 39.1], [-4.49, -11.17, 38.54], [-1.99, -10.11, 38.2], [-2.67, -1.73, 37.64], [-1.66, -12.82, 37.49], [-4.13, -0.27, 37.2], [-3.12, -11.36, 37.05], [-3.8, -9.48, 36.49], [-1.3, -1.92, 36.15], [-0.61, -0.04, 35.59], [-1.63, -11.13, 35.44], [-4.16, -11.59, 35.14], [-0.17, -9.67, 35.0], [-4.49, -1.29, 34.44], [-1.99, -0.23, 34.1], [-2.67, -11.35, 33.53], [-1.66, -9.44, 33.39], [-4.13, -9.89, 33.09], [-3.12, -1.48, 32.94], [-3.8, -12.6, 32.38], [-1.3, -11.54, 32.04], [-0.59, -9.69, 31.47], [-1.63, -1.28, 31.32], [-4.16, -1.7, 31.02], [-0.17, -12.79, 30.9], [-4.42, -10.96, 30.36], [-1.88, -9.85, 29.85], [-2.68, -1.5, 29.43], [-1.67, -12.61, 29.3], [-4.16, -0.04, 28.91], [-3.1, -11.12, 28.74], [-3.94, -2.72, 28.31], [-1.54, -1.64, 27.73], [-0.55, -12.76, 27.42], [-1.66, -11.05, 27.18], [-4.21, -11.29, 26.96], [-0.26, -9.44, 26.98], [-4.87, -1.11, 26.02], [-2.36, -3.68, 46.58], [-2.77, -8.45, 45.66], [-1.7, -6.6, 45.69], [-4.15, -6.86, 45.48], [-3.02, -5.09, 45.29], [-4.1, -3.27, 44.87], [-1.48, -8.67, 44.22], [-0.58, -6.77, 43.93], [-1.66, -4.86, 43.73], [-4.17, -5.29, 43.34], [-0.19, -3.41, 43.17], [-4.39, -8.05, 42.78], [-1.91, -6.94, 42.29], [-2.68, -5.12, 41.75], [-1.66, -3.21, 41.59], [-4.14, -3.62, 41.31], [-3.1, -8.21, 41.19], [-3.8, -6.36, 40.59], [-1.3, -5.3, 40.25], [-0.61, -3.42, 39.69], [-1.63, -8.01, 39.54], [-4.16, -8.46, 39.25], [-0.17, -6.55, 39.1], [-4.49, -4.67, 38.54], [-1.99, -3.61, 38.2], [-2.67, -8.23, 37.64], [-1.66, -6.32, 37.49], [-4.13, -6.77, 37.2], [-3.12, -4.86, 37.05], [-3.8, -2.98, 36.49], [-1.3, -8.42, 36.15], [-0.61, -6.54, 35.59], [-1.63, -4.63, 35.44], [-4.16, -5.08, 35.14], [-0.17, -3.16, 35.0], [-4.49, -7.79, 34.44], [-1.99, -6.73, 34.1], [-2.67, -4.85, 33.53], [-1.66, -2.94, 33.39], [-4.13, -3.39, 33.09], [-3.12, -7.98, 32.94], [-3.8, -6.1, 32.38], [-1.3, -5.04, 32.04], [-0.6, -3.18, 31.46], [-1.63, -7.78, 31.33], [-4.16, -8.2, 31.04], [-0.17, -6.28, 30.9], [-4.43, -4.44, 30.33], [-1.9, -3.35, 29.86], [-2.69, -7.99, 29.47], [-1.66, -6.11, 29.3], [-4.16, -6.54, 28.93], [-3.09, -4.62, 28.72], [-4.01, -9.23, 28.45], [-1.64, -8.13, 27.73], [-0.51, -6.32, 27.4], [-1.63, -4.53, 27.17], [-4.19, -4.84, 26.95], [-0.25, -3.02, 26.87], [-4.78, -7.71, 26.15]], "relaxed_positions_A": [[-3.74, -9.39, 7.18], [-2.49, -10.11, 7.18], [-2.51, -10.12, 10.5], [-3.76, -9.4, 10.5], [-3.75, -9.39, 13.87], [-2.5, -10.11, 13.87], [-2.5, -10.11, 17.11], [-3.75, -9.39, 17.11], [-3.75, -9.39, 20.39], [-2.5, -10.11, 20.41], [-2.46, -10.13, 23.7], [-3.71, -9.4, 23.68], [-1.23, -9.39, 7.18], [-4.99, -10.11, 7.18], [-0.01, -10.12, 10.5], [-1.26, -9.4, 10.5], [-1.25, -9.39, 13.87], [0.0, -10.11, 13.87], [0.0, -10.11, 17.11], [-1.25, -9.39, 17.11], [-1.25, -9.39, 20.39], [0.0, -10.11, 20.41], [0.05, -10.14, 23.69], [-1.2, -9.39, 23.77], [-2.49, -7.22, 7.18], [-1.23, -7.95, 7.18], [-1.26, -7.96, 10.5], [-2.51, -7.23, 10.5], [-2.5, -7.22, 13.87], [-1.25, -7.95, 13.87], [-1.25, -7.95, 17.11], [-2.5, -7.22, 17.11], [-2.5, -7.22, 20.39], [-1.25, -7.94, 20.38], [-1.2, -7.94, 23.62], [-2.46, -7.23, 23.63], [-3.74, -5.06, 7.18], [-2.49, -5.78, 7.18], [-2.51, -5.79, 10.5], [-3.76, -5.07, 10.5], [-3.75, -5.06, 13.87], [-2.5, -5.78, 13.87], [-2.5, -5.78, 17.11], [-3.75, -5.06, 17.11], [-3.75, -5.05, 20.43], [-2.5, -5.77, 20.42], [-2.47, -5.78, 23.69], [-3.71, -5.06, 23.75], [-4.99, -7.22, 7.18], [-3.74, -7.95, 7.18], [-3.76, -7.96, 10.5], [-0.01, -7.23, 10.5], [0.0, -7.22, 13.87], [-3.75, -7.95, 13.87], [-3.75, -7.95, 17.11], [0.0, -7.22, 17.11], [0.0, -7.22, 20.39], [-3.75, -7.94, 20.38], [-3.72, -7.94, 23.61], [0.04, -7.22, 23.47], [-1.23, -5.06, 7.18], [-4.99, -5.78, 7.18], [-0.01, -5.79, 10.5], [-1.26, -5.07, 10.5], [-1.25, -5.06, 13.87], [0.0, -5.78, 13.87], [0.0, -5.78, 17.11], [-1.25, -5.06, 17.11], [-1.25, -5.05, 20.43], [0.0, -5.77, 20.41], [0.04, -5.79, 23.65], [-1.21, -5.07, 23.78], [-2.49, -2.89, 7.18], [-1.23, -3.61, 7.18], [-1.26, -3.62, 10.5], [-2.51, -2.9, 10.5], [-2.5, -2.89, 13.87], [-1.25, -3.61, 13.87], [-1.25, -3.61, 17.11], [-2.5, -2.89, 17.11], [-2.5, -2.88, 20.48], [-1.25, -3.61, 20.48], [-1.22, -3.64, 24.02], [-2.46, -2.91, 24.1], [-3.74, -0.72, 7.18], [-2.49, -1.44, 7.18], [-2.51, -1.45, 10.5], [-3.76, -0.73, 10.5], [-3.75, -0.72, 13.87], [-2.5, -1.44, 13.87], [-2.5, -1.44, 17.11], [-3.75, -0.72, 17.11], [-3.75, -0.72, 20.48], [-2.5, -1.44, 20.48], [-2.46, -1.43, 23.96], [-3.7, -0.74, 23.85], [-4.99, -2.89, 7.18], [-3.74, -3.61, 7.18], [-3.76, -3.62, 10.5], [-0.01, -2.9, 10.5], [-5.0, -2.89, 13.87], [-3.75, -3.61, 13.87], [-3.75, -3.61, 17.11], [-5.0, -2.89, 17.11], [0.0, -2.88, 20.48], [-3.75, -3.61, 20.47], [-3.71, -3.64, 24.05], [0.03, -2.95, 24.35], [-1.23, -0.72, 7.18], [-4.99, -1.44, 7.18], [-0.01, -1.45, 10.5], [-1.26, -0.73, 10.5], [-1.25, -0.72, 13.87], [0.0, -1.44, 13.87], [0.0, -1.44, 17.11], [-1.25, -0.72, 17.11], [-1.25, -0.72, 20.48], [0.0, -1.44, 20.48], [0.07, -1.36, 24.44], [-1.22, -0.72, 23.94], [-2.49, -11.56, 7.18], [-1.23, -12.28, 7.18], [-1.26, -12.29, 10.5], [-2.51, -11.57, 10.5], [-2.5, -11.56, 13.87], [-1.25, -12.28, 13.87], [-1.25, -12.28, 17.11], [-2.5, -11.56, 17.11], [-2.5, -11.56, 20.44], [-1.25, -12.28, 20.45], [-1.22, -12.31, 23.76], [-2.46, -11.57, 23.68], [-4.99, -11.56, 7.18], [-3.74, -12.28, 7.18], [-3.76, -12.29, 10.5], [-0.01, -11.57, 10.5], [-5.0, -11.56, 13.87], [-3.75, -12.28, 13.87], [-3.75, -12.28, 17.11], [-5.0, -11.56, 17.11], [0.0, -11.56, 20.44], [-3.75, -12.28, 20.45], [-3.71, -12.31, 23.74], [0.04, -11.57, 23.73], [-2.43, -10.19, 46.48], [-2.84, -1.96, 45.57], [-1.77, -0.11, 45.6], [-4.22, -0.37, 45.38], [-3.09, -11.6, 45.19], [-4.17, -9.78, 44.78], [-1.55, -2.18, 44.13], [-0.65, -0.28, 43.83], [-1.73, -11.37, 43.64], [-4.24, -11.8, 43.24], [-0.26, -9.92, 43.08], [-4.46, -1.56, 42.68], [-1.98, -0.45, 42.19], [-2.75, -11.63, 41.66], [-1.74, -9.72, 41.5], [-4.21, -10.13, 41.21], [-3.17, -1.72, 41.09], [-3.88, -12.87, 40.5], [-1.37, -11.81, 40.16], [-0.68, -9.93, 39.6], [-1.7, -1.51, 39.45], [-4.23, -1.97, 39.15], [-0.24, -0.05, 39.0], [-4.56, -11.18, 38.44], [-2.06, -10.12, 38.11], [-2.75, -1.74, 37.54], [-1.73, -12.83, 37.4], [-4.2, -0.28, 37.1], [-3.19, -11.37, 36.95], [-3.88, -9.49, 36.39], [-1.37, -1.93, 36.05], [-0.68, -0.05, 35.49], [-1.7, -11.14, 35.34], [-4.23, -11.59, 35.05], [-0.24, -9.68, 34.9], [-4.56, -1.3, 34.34], [-2.06, -0.24, 34.0], [-2.75, -11.36, 33.44], [-1.73, -9.45, 33.29], [-4.2, -9.9, 33.0], [-3.19, -1.48, 32.85], [-3.88, -12.61, 32.29], [-1.37, -11.55, 31.95], [-0.67, -9.7, 31.36], [-1.7, -1.28, 31.23], [-4.23, -1.71, 30.93], [-0.24, -12.8, 30.8], [-4.49, -10.96, 30.26], [-1.97, -9.86, 29.78], [-2.75, -1.51, 29.32], [-1.74, -12.62, 29.2], [-4.23, -0.04, 28.82], [-3.17, -11.12, 28.63], [-4.02, -2.72, 28.23], [-1.59, -1.65, 27.65], [-0.61, -12.77, 27.31], [-1.71, -11.04, 27.11], [-4.27, -11.3, 26.87], [-0.31, -9.45, 26.81], [-4.86, -1.12, 25.96], [-2.43, -3.69, 46.48], [-2.84, -8.46, 45.57], [-1.77, -6.61, 45.6], [-4.22, -6.87, 45.38], [-3.09, -5.1, 45.19], [-4.17, -3.27, 44.78], [-1.55, -8.68, 44.13], [-0.65, -6.78, 43.83], [-1.73, -4.87, 43.64], [-4.24, -5.3, 43.24], [-0.26, -3.42, 43.08], [-4.46, -8.06, 42.68], [-1.98, -6.95, 42.19], [-2.75, -5.13, 41.66], [-1.74, -3.21, 41.5], [-4.21, -3.63, 41.21], [-3.17, -8.22, 41.09], [-3.88, -6.37, 40.5], [-1.37, -5.31, 40.16], [-0.68, -3.43, 39.6], [-1.7, -8.02, 39.45], [-4.23, -8.47, 39.15], [-0.24, -6.55, 39.0], [-4.56, -4.68, 38.44], [-2.06, -3.62, 38.11], [-2.75, -8.24, 37.54], [-1.73, -6.33, 37.4], [-4.2, -6.78, 37.1], [-3.19, -4.87, 36.95], [-3.88, -2.99, 36.39], [-1.37, -8.43, 36.05], [-0.68, -6.55, 35.49], [-1.7, -4.63, 35.34], [-4.23, -5.09, 35.05], [-0.24, -3.17, 34.9], [-4.56, -7.8, 34.34], [-2.06, -6.74, 34.0], [-2.75, -4.86, 33.44], [-1.73, -2.94, 33.29], [-4.2, -3.4, 33.0], [-3.19, -7.99, 32.85], [-3.88, -6.11, 32.29], [-1.37, -5.05, 31.95], [-0.67, -3.19, 31.35], [-1.7, -7.79, 31.24], [-4.23, -8.21, 30.95], [-0.25, -6.29, 30.8], [-4.5, -4.45, 30.24], [-1.98, -3.35, 29.78], [-2.76, -8.0, 29.36], [-1.75, -6.12, 29.21], [-4.23, -6.55, 28.85], [-3.16, -4.63, 28.63], [-4.08, -9.24, 28.33], [-1.67, -8.16, 27.65], [-0.59, -6.33, 27.32], [-1.7, -4.53, 27.11], [-4.26, -4.84, 26.88], [-0.32, -3.02, 26.76], [-4.79, -7.67, 26.1]], "largest_force_eV_per_A": 0.024}, "notes_on_the_results": {"warnings": ["In the slab of HfO₂, the elements' potentials have shifted from the bulk's by amounts that differ by 0.28 eV, and their mean places its edges.", "HfO₂'s bare levels, and so the dipole, are those of its partly filled plane, and may be far from a real surface's. So may the line-up, where the crystals hardly bond."]}, "run_times": ["structure search with the learned potential PET-MAD and D3 (264 atoms): 1,279 s on 16 vCPUs (AMD EPYC).", "r²SCAN+rVV10 potentials and edges of a bulk crystal in our DFT code, 2 runs (4 to 12 atoms): 3 to 13 s each on 16 vCPUs (AMD EPYC).", "HSE06 band edges of a bulk crystal in our DFT code, 2 runs (4 to 12 atoms): 4 to 9 s each on 16 vCPUs (AMD EPYC).", "r²SCAN+rVV10 relaxation of a slab in our DFT code, 3 runs (120 to 264 atoms): 75 to 2,098 s each on 16 vCPUs (AMD EPYC, Intel Xeon).", "r²SCAN+rVV10 single point of a slab in our DFT code, 3 runs (120 to 264 atoms): 32 to 636 s each on 16 vCPUs (AMD EPYC)."]}